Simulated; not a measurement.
{"material": "Cmcm FeAl₆(001) on C2/m AlNbO₄(001)", "family": "metals on semiconductors and insulators", "design": {"substrate": "AlNbO4", "film": "FeAl6", "fit": 1}, "method": "One abrupt interface between two stoichiometric slabs in vacuum, at 0 K, with the film strained to the substrate. Each crystal was relaxed beforehand in r²SCAN+rVV10 in VASP. The learned potential PET-MAD ranked its faces and endings, and with D3 chose the arrangement, and but for a ferromagnet set the film's thinning and inner displacements and each slab's far face, which DFT holds as they are. r²SCAN+rVV10 in our DFT code (PAW, 480 eV, dipole correction) relaxed up to 6 Å on each side of the interface, and the same atoms of each slab alone, for up to three pairs of endings. The values are those of the pair with the highest work of separation less what its two cuts cost in the potential. Band edges are those of the unstrained bulk crystals in HSE06, plus any spin–orbit shift from r²SCAN in VASP, lined up by the atoms' potentials in each slab's middle, and followed to the interface along any field there.", "check_against_measurements": {"summary": "The barriers were compared with published measurements on 249 pairs, whatever face was measured and with a pair's two barriers related by its measured gap, and were 0.45 eV off for electrons and 0.53 for holes (root mean square), with the largest misses on wide gaps. Their differences between two substrates under one metal beat predicting none, though for electrons only narrowly without the gaps of over 5 eV, but those between two metals on one substrate didn't: they were 0.44 eV off against 0.38, though 70% of those measured at 0.2 eV or more had the right sign. The works were compared with those of 62 pairs, mostly from liquid drops on ceramics or glass and then raised by 28% (the median by which the solid metals' calculated surface energies exceed their liquids' measured surface tensions), and were 0.76 J/m² too high on average, most of all on nitrides, SiC and diamond, and their differences were worse than predicting none (1.04 against 0.54 J/m²). The dipole is unchecked. Where two metals' barriers were calculated to differ by 0.65 eV or more, the measured difference was typically a third of that, so a ranking of metals is the calculation's, and may not hold in real contacts. The 25 electron barriers that were calculated at 0.6 eV or less, with 1.5 eV or more for holes, were 0.5 eV too low on average. About a fifth of the library was added after this comparison: most of its magnets, ordered alloys and semimetals, every crystal of over 24 atoms, and those with Pr, Nd or a noble gas. Eleven electron barriers with those metals, seven of them Cr's, were then 0.77 eV off, or 0.43 without Cr on BN, which was 2.2 eV too low. Three more were stopped unfinished.", "properties": {"electron barrier": {"bar": "missed, with an error in a change of substrate of 0.63 eV, against a bar of 0.40 and 1.31 for predicting no change", "least_change_taken_as_resolved": "0.65 eV"}, "hole barrier": {"bar": "missed, with an error in a change of substrate of 0.80 eV, against a bar of 0.40 and 1.71 for predicting no change", "least_change_taken_as_resolved": "0.8 eV"}}, "failed": {"a barrier's change between two metals on one substrate": "an error of 0.44 eV, against a bar of 0.40 and 0.38 for predicting no change", "work of separation": "an error in a change of 1.04 J/m², against a bar of 0.45 and 0.54 for predicting no change"}}, "known_limit": "Against measurements of liquid metals on crystals with a gap, this method's works of separation did worse than predicting no change. They are those of ideal, clean faces, and can be many times the measured ones, above all on diamond, SiC and nitrides. Where a line on other endings gives only their values, their warnings weren't printed. Such an ending may have a field, charge in its bands, next to no gap or rearranged atoms, as about half of those in a test of junctions did. Our DFT code often warns that a k-mesh, which is shifted off Γ, lacks the crystal's symmetry. For 107 bulk crystals with that warning, the HSE06 gaps were within 0.1 eV of VASP's. Its effect on the slabs is untested.", "warnings": ["Nothing tests whether the two crystals would react, or whether this interface could be grown. Other faces, endings or oxygen contents can give very different values."], "caution": "Some of these results are doubtful; see the notes after them.", "substrate": {"formula": "AlNbO4", "space_group": "C2/m", "lattice_lengths_A": [12.107, 3.755, 6.469], "face": "(001)", "cells_in_the_ending": 1, "outer_planes_before_relaxing": "AlO₂, NbO at 0.5 Å, O at 2.1 Å, O at 2.4 Å", "hse06_gap_eV": 5.12, "spin_orbit_coupling_included": true, "bare_ionisation_energy_eV": 8.36, "bare_electron_affinity_eV": 3.25}, "film": {"formula": "FeAl6", "space_group": "Cmcm", "lattice_lengths_A": [7.368, 6.39, 8.665], "face": "(001)", "cells_in_the_ending": 1, "outer_planes_before_relaxing": "Al, FeAl₂ at 1.3 Å, Al at 2.6 Å", "bare_work_function_eV": 4.44}, "fit": "3 cells of FeAl₆(001) on 3 of AlNbO₄(001), with [010] along [1-10], in 68.2 Å² and 171 atoms; the film is strained by −0.5% and −2.9% in the plane and +1.4% along its normal", "values": {"electron_barrier_eV": 0.26, "hole_barrier_eV": 4.85, "work_of_separation_J_per_m2": 1.05, "shortest_distance_across_A": 1.8, "interface_dipole_eV": 0.93}, "standard_errors": {"electron_barrier_eV": 0.2, "hole_barrier_eV": 0.2}, "definitions": {"electron_barrier_eV": "The substrate's conduction edge less the Fermi level.", "hole_barrier_eV": "The Fermi level less the substrate's valence edge.", "work_of_separation_J_per_m2": "The energy to part the interface into two relaxed slabs, with the film still strained.", "shortest_distance_across_A": "The shortest distance between an atom of the substrate and one of the film.", "interface_dipole_eV": "How far joining raises the film's levels against the substrate's, from where a common vacuum level puts them.", "standard_errors": "Rough allowances for tied endings, a field in a slab or charge in r²SCAN's bands. They aren't statistical, and leave out the method's own error."}, "search": ["the learned potential PET-MAD, with D3's dispersion, relaxed 48 placings of 3 pairs of endings, and has a work of separation of 1.27 J/m² for this one", "AlNbO₄ ends, before relaxing and in one cell of its face, in AlO₂, NbO at 0.5 Å, O at 2.1 Å, O at 2.4 Å", "FeAl₆ ends, before relaxing and in one cell of its face, in Al, FeAl₂ at 1.3 Å, Al at 2.6 Å"], "other_endings": ["in the same DFT with FeAl₆ ending in Al, Al₂ at 0.9 Å, Al at 1.7 Å, which ranks 0.55 J/m² behind: electron barrier 0.29 eV, hole barrier 4.82 eV, dipole +0.72 eV and work of separation 0.62 J/m²", "in the same DFT with FeAl₆ ending in Al₂, Al at 0.9 Å, FeAl₂ at 2.2 Å, which ranks 0.59 J/m² behind: electron barrier 0.38 eV, hole barrier 4.74 eV, dipole +0.97 eV and work of separation 0.46 J/m²"], "bonding": "shortest distance across 1.80 Å (Al–O, the film's atom first); contacts within 1.17 times their covalent radii and 0.7 Å of both atoms' shortest: Al–O 8.8 per nm² at 1.80–1.98 Å", "structure": {"cell_A": [[1.877, 6.054, 0.0], [-9.387, 6.054, 0.0], [0.0, 0.0, 44.8]], "symbols": "O O Al O Nb O O Nb O Al O O O O Al O Nb O O Nb O Al O O O O Al O Nb O O Nb O Al O O O O Al O Nb O O Nb O Al O O O O Al O Nb O O Nb O Al O O O O Al O Nb O O Nb O Al O O O O Al O Nb O O Nb O Al O O O O Al O Nb O O Nb O Al O O O O Al O Nb O O Nb O Al O O Al Al Al Fe Al Al Al Al Al Al Fe Al Al Al Al Al Al Fe Al Al Al Al Al Al Fe Al Al Al Al Al Al Fe Al Al Al Al Al Al Fe Al Al Al Al Al Al Fe Al Al Al Al Al Al Fe Al Al Al Al Al Al Fe Al Al Al", "substrate_atoms": 108, "positions_from_the_learned_potential_A": [[-3.76, 8.1, 6.81], [-5.63, 10.33, 6.94], [-5.63, 3.84, 7.19], [-5.63, 5.83, 7.07], [-3.76, 6.36, 7.46], [-5.63, 3.74, 8.98], [-3.76, 6.49, 9.25], [-5.64, 3.88, 10.76], [-5.63, 10.46, 10.96], [-3.75, 6.34, 11.1], [-5.63, 6.0, 11.32], [-3.76, 8.17, 11.35], [-5.63, 4.05, 13.05], [-3.75, 6.23, 13.08], [-5.63, 5.88, 13.29], [-5.63, 7.81, 13.46], [-3.75, 8.34, 13.66], [-5.63, 5.72, 15.12], [-3.75, 8.48, 15.45], [-5.63, 5.86, 16.9], [-3.75, 6.39, 17.11], [-3.75, 8.32, 17.28], [-5.63, 7.97, 17.49], [-5.63, 4.1, 17.52], [-5.64, 6.04, 19.3], [-3.77, 8.2, 19.28], [-5.65, 7.86, 19.49], [-5.64, 9.8, 19.72], [-5.62, 4.25, 19.81], [-5.74, 7.75, 21.43], [-5.47, 4.25, 21.61], [-5.78, 7.92, 23.2], [-3.64, 7.99, 23.56], [-5.33, 4.17, 23.36], [-5.15, 9.91, 23.86], [-5.14, 5.89, 23.89], [-7.51, 8.1, 6.81], [0.0, 4.27, 6.94], [-7.51, 9.89, 7.19], [-7.51, 11.88, 7.07], [-7.51, 6.36, 7.46], [-7.51, 9.79, 8.98], [-7.51, 6.49, 9.25], [-7.51, 9.94, 10.76], [-0.0, 4.41, 10.96], [-7.51, 6.34, 11.1], [-7.51, 12.05, 11.32], [-7.51, 8.17, 11.35], [-7.51, 10.1, 13.05], [-7.51, 6.23, 13.08], [-7.51, 11.93, 13.29], [-0.0, 1.76, 13.46], [-7.51, 8.34, 13.66], [-7.51, 11.77, 15.12], [-7.51, 8.48, 15.45], [-7.51, 11.92, 16.9], [-7.51, 6.39, 17.11], [-7.51, 8.32, 17.28], [-0.0, 1.92, 17.49], [-7.51, 10.15, 17.52], [-9.36, 6.06, 19.19], [-7.5, 8.21, 19.26], [0.02, 1.8, 19.46], [-0.02, 3.71, 19.6], [-7.53, 10.34, 19.74], [0.14, 1.63, 21.41], [-7.82, 10.74, 21.48], [0.31, 1.67, 23.18], [-7.48, 8.92, 23.42], [1.2, 4.44, 23.15], [-0.37, 3.72, 23.51], [-7.3, 11.8, 23.87], [-1.88, 2.04, 6.81], [-3.75, 4.27, 6.94], [-1.88, 3.84, 7.19], [-1.88, 5.83, 7.07], [-0.0, 6.36, 7.46], [-1.88, 3.74, 8.98], [-0.0, 6.49, 9.25], [-1.88, 3.88, 10.76], [-3.76, 4.41, 10.96], [-0.0, 6.34, 11.1], [-1.88, 6.0, 11.32], [-1.88, 2.11, 11.35], [-1.88, 4.05, 13.05], [-0.0, 6.23, 13.08], [-1.88, 5.88, 13.29], [-1.88, 7.81, 13.46], [-1.88, 2.28, 13.66], [-1.88, 5.72, 15.12], [-1.88, 2.42, 15.45], [-1.88, 5.86, 16.9], [-0.0, 6.39, 17.11], [-1.88, 2.27, 17.28], [-1.88, 7.97, 17.49], [-1.88, 4.1, 17.52], [-1.88, 6.03, 19.2], [-1.86, 2.13, 19.26], [-1.86, 7.85, 19.41], [-3.75, 3.72, 19.57], [-1.89, 4.26, 19.74], [-1.73, 7.64, 21.27], [-1.97, 4.52, 21.54], [-1.74, 7.65, 23.04], [-1.8, 1.36, 23.8], [-2.0, 4.33, 23.27], [-3.58, 3.55, 23.57], [-2.25, 5.93, 23.95], [0.41, 2.72, 37.99], [-4.31, 7.98, 37.86], [-6.55, 9.18, 37.21], [-5.98, 11.12, 35.67], [-5.96, 6.69, 35.92], [-8.48, 7.45, 35.58], [-6.59, 9.18, 34.5], [-4.69, 7.6, 33.52], [0.27, 3.02, 33.54], [-7.19, 7.5, 32.65], [-7.8, 5.59, 31.34], [-7.79, 10.01, 31.33], [-5.3, 9.26, 31.34], [-7.22, 7.5, 29.97], [0.23, 3.01, 29.14], [-4.73, 7.7, 29.16], [-6.73, 9.17, 27.93], [-7.89, 5.18, 27.13], [-6.04, 6.7, 26.88], [-8.65, 7.45, 26.97], [-7.74, 5.19, 24.84], [-6.48, 4.74, 37.99], [-1.8, 3.94, 37.86], [-4.05, 5.15, 37.21], [-3.48, 7.08, 35.67], [-3.45, 2.66, 35.92], [-4.1, 9.47, 35.58], [-4.09, 5.14, 34.5], [-2.19, 3.56, 33.52], [-6.61, 5.04, 33.54], [-4.69, 3.46, 32.65], [-3.42, 7.6, 31.34], [-5.29, 5.98, 31.33], [-2.79, 5.22, 31.34], [-4.69, 3.46, 29.98], [-6.67, 4.93, 29.17], [-2.2, 3.76, 29.13], [-4.22, 5.09, 27.91], [-3.61, 7.15, 27.08], [-3.6, 2.62, 26.98], [-4.36, 9.43, 26.86], [-3.76, 6.57, 24.85], [-2.1, 6.76, 37.99], [-8.69, 5.96, 37.86], [-1.55, 1.11, 37.21], [-0.97, 3.05, 35.67], [0.93, 4.68, 35.92], [-1.6, 5.43, 35.58], [-1.59, 1.11, 34.5], [-7.2, 11.63, 33.52], [-2.23, 7.06, 33.54], [-0.31, 5.48, 32.65], [-0.91, 3.57, 31.34], [-2.79, 1.94, 31.33], [-0.29, 1.19, 31.34], [-0.33, 5.48, 30.04], [-2.35, 6.9, 29.16], [-7.22, 11.68, 29.17], [-1.66, 1.23, 28.36], [-1.07, 3.1, 27.06], [0.84, 4.77, 26.88], [-1.75, 5.49, 26.83], [-1.66, 1.31, 25.65]], "relaxed_positions_A": [[-3.76, 8.1, 6.81], [-5.63, 10.33, 6.94], [-5.63, 3.84, 7.19], [-5.63, 5.83, 7.07], [-3.76, 6.36, 7.46], [-5.63, 3.74, 8.98], [-3.76, 6.49, 9.25], [-5.64, 3.88, 10.76], [-5.63, 10.46, 10.96], [-3.75, 6.34, 11.1], [-5.63, 6.0, 11.32], [-3.76, 8.17, 11.35], [-5.63, 4.05, 13.05], [-3.75, 6.23, 13.08], [-5.63, 5.88, 13.29], [-5.63, 7.81, 13.46], [-3.75, 8.34, 13.66], [-5.63, 5.72, 15.12], [-3.75, 8.48, 15.45], [-5.63, 5.86, 16.9], [-3.75, 6.39, 17.11], [-3.75, 8.32, 17.28], [-5.63, 7.97, 17.49], [-5.63, 4.1, 17.52], [-5.63, 6.03, 19.27], [-3.77, 8.19, 19.27], [-5.64, 7.86, 19.5], [-5.64, 9.79, 19.69], [-5.62, 4.24, 19.82], [-5.72, 7.77, 21.4], [-5.5, 4.29, 21.63], [-5.74, 7.9, 23.17], [-3.66, 8.02, 23.58], [-5.35, 4.18, 23.39], [-5.2, 9.9, 23.85], [-5.15, 5.93, 23.9], [-7.51, 8.1, 6.81], [0.0, 4.27, 6.94], [-7.51, 9.89, 7.19], [-7.51, 11.88, 7.07], [-7.51, 6.36, 7.46], [-7.51, 9.79, 8.98], [-7.51, 6.49, 9.25], [-7.51, 9.94, 10.76], [-0.0, 4.41, 10.96], [-7.51, 6.34, 11.1], [-7.51, 12.05, 11.32], [-7.51, 8.17, 11.35], [-7.51, 10.1, 13.05], [-7.51, 6.23, 13.08], [-7.51, 11.93, 13.29], [0.0, 1.76, 13.46], [-7.51, 8.34, 13.66], [-7.51, 11.77, 15.12], [-7.51, 8.48, 15.45], [-7.51, 11.92, 16.9], [-7.51, 6.39, 17.11], [-7.51, 8.32, 17.28], [0.0, 1.92, 17.49], [-7.51, 10.15, 17.52], [-9.38, 6.04, 19.17], [-7.51, 8.2, 19.25], [0.01, 1.79, 19.49], [-0.02, 3.7, 19.61], [-7.53, 10.32, 19.75], [0.1, 1.61, 21.4], [-7.77, 10.7, 21.51], [0.27, 1.63, 23.18], [-7.48, 8.84, 23.47], [1.22, 4.4, 23.17], [-0.36, 3.71, 23.47], [-7.27, 11.76, 23.91], [-1.88, 2.04, 6.81], [-3.75, 4.27, 6.94], [-1.88, 3.84, 7.19], [-1.88, 5.83, 7.07], [-0.0, 6.36, 7.46], [-1.88, 3.74, 8.98], [-0.0, 6.49, 9.25], [-1.88, 3.88, 10.76], [-3.76, 4.41, 10.96], [0.0, 6.34, 11.1], [-1.88, 6.0, 11.32], [-1.88, 2.11, 11.35], [-1.88, 4.05, 13.05], [0.0, 6.23, 13.08], [-1.88, 5.88, 13.29], [-1.88, 7.81, 13.46], [-1.88, 2.28, 13.66], [-1.88, 5.72, 15.12], [-1.88, 2.42, 15.45], [-1.88, 5.86, 16.9], [0.0, 6.39, 17.11], [-1.88, 2.27, 17.28], [-1.88, 7.97, 17.49], [-1.88, 4.1, 17.52], [-1.88, 6.02, 19.17], [-1.87, 2.13, 19.25], [-1.87, 7.84, 19.43], [-3.76, 3.7, 19.57], [-1.89, 4.25, 19.76], [-1.73, 7.62, 21.26], [-1.99, 4.52, 21.56], [-1.75, 7.67, 23.04], [-1.78, 1.34, 23.84], [-2.01, 4.33, 23.31], [-3.6, 3.58, 23.6], [-2.26, 5.94, 23.96], [0.45, 2.74, 38.07], [-4.26, 7.99, 37.94], [-6.51, 9.2, 37.29], [-5.93, 11.14, 35.75], [-5.91, 6.71, 36.0], [-8.44, 7.47, 35.66], [-6.55, 9.2, 34.58], [-4.65, 7.62, 33.6], [0.32, 3.04, 33.62], [-7.15, 7.52, 32.73], [-7.75, 5.61, 31.42], [-7.75, 10.03, 31.41], [-5.25, 9.28, 31.42], [-7.17, 7.53, 30.06], [0.27, 3.01, 29.21], [-4.69, 7.7, 29.22], [-6.7, 9.12, 28.0], [-7.88, 5.14, 27.21], [-6.01, 6.67, 26.97], [-8.62, 7.43, 27.02], [-7.85, 5.01, 24.99], [-6.43, 4.76, 38.07], [-1.76, 3.96, 37.94], [-4.01, 5.17, 37.29], [-3.43, 7.1, 35.75], [-3.41, 2.68, 36.0], [-4.06, 9.48, 35.66], [-4.04, 5.16, 34.58], [-2.14, 3.58, 33.6], [-6.56, 5.06, 33.62], [-4.64, 3.48, 32.73], [-3.37, 7.62, 31.42], [-5.24, 5.99, 31.41], [-2.75, 5.24, 31.42], [-4.64, 3.48, 30.05], [-6.62, 4.94, 29.24], [-2.16, 3.76, 29.2], [-4.17, 5.07, 27.99], [-3.57, 7.12, 27.14], [-3.56, 2.63, 27.04], [-4.28, 9.43, 26.97], [-3.74, 6.56, 24.92], [-2.05, 6.78, 38.07], [-8.64, 5.98, 37.94], [-1.5, 1.13, 37.29], [-0.93, 3.07, 35.75], [0.97, 4.69, 36.0], [-1.55, 5.45, 35.66], [-1.54, 1.13, 34.58], [-7.15, 11.65, 33.6], [-2.18, 7.08, 33.62], [-0.26, 5.5, 32.73], [-0.87, 3.59, 31.42], [-2.74, 1.96, 31.41], [-0.24, 1.21, 31.42], [-0.28, 5.5, 30.11], [-2.3, 6.9, 29.21], [-7.18, 11.69, 29.24], [-1.63, 1.21, 28.39], [-1.03, 3.1, 27.12], [0.88, 4.72, 26.9], [-1.73, 5.44, 26.86], [-1.65, 1.31, 25.7]], "largest_force_eV_per_A": 0.025}, "notes_on_the_results": {"warnings": ["The Fermi level has reached r²SCAN's own conduction band, whose carriers hold it back, so the barriers are less sure. The edges are read just behind the relaxed atoms.", "The interface has rearranged, moving an atom of Al in FeAl₆ by 2.0 Å. The work includes that, and another search could end elsewhere."]}, "run_times": ["structure search with the learned potential PET-MAD and D3 (171 atoms): 361 s on 16 vCPUs (Intel Xeon).", "r²SCAN+rVV10 potentials and edges of a bulk crystal in our DFT code (12 atoms): 6 s on 16 vCPUs (AMD EPYC).", "HSE06 band edges of a bulk crystal in our DFT code (12 atoms): 10 s on 16 vCPUs (AMD EPYC).", "r²SCAN+rVV10 relaxation of a slab in our DFT code, 7 runs (63 to 171 atoms): 65 to 950 s each on 16 vCPUs (AMD EPYC, Intel Xeon).", "r²SCAN+rVV10 single point of a slab in our DFT code, 7 runs (63 to 171 atoms): 33 to 356 s each on 16 vCPUs (AMD EPYC, Intel Xeon)."]}